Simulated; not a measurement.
{"formula": "YAgS2", "space_group": "Pnma", "property": "surface energy and band edges", "of": {"face": "(0 0 1)", "termination": "Ag, with S at 1.39 Å, S at 1.48 Å and Y at 2.74 Å beneath it as cut"}, "method": {"name": "r²SCAN on a slab", "program": "dft"}, "notes": ["The cut isn't flat, but goes round some atoms.", "The slab is bare and stoichiometric. A learned potential (PET-OMat) chose its cut and starting positions, from which r²SCAN relaxed it.", "The remaining notes are on the crystal's structure and ground state.", "r²SCAN puts Cu's and Ag's filled d levels too high, so such a compound's gap is typically 0.6 to 1.1 eV too narrow, and can close."], "caution": "Some of these results are doubtful; see the notes after them.", "structure": {"cell": {"a": 13.459, "b": 4.059, "c": 6.684}, "sites": [["Ag", "4c", 0.0718, 0.25, 0.0792], ["Y", "4c", 0.363, 0.25, 0.0108], ["S", "4c", 0.0369, 0.25, 0.713], ["S", "4c", 0.2205, 0.25, 0.301]], "relaxed_in": "r²SCAN", "starting_structure": "a guess, made by putting other elements into another crystal's structure, and relaxing or resizing it with learned potentials", "slab": {"atoms": 32, "thickness_A": 13.4, "surface_cell": {"a": 4.06, "b": 13.46, "gamma": 90.0}}}, "values": {"surface_energy_J_per_m2": null, "ionisation_energy_eV": null, "electron_affinity_eV": null}, "ground_state": {"method": "r²SCAN", "program": "dft", "energy_above_hull_meV_per_atom": 0, "magnetic_order": "none"}, "notes_on_the_results": {"notes": ["More than 3.5 Å below the face, neighbouring atoms move 0.7 Å against each other as the slab relaxes, so it may no longer be a piece of this crystal. So its figures are unreliable, and none is given as a value.", "The cut breaks 7.3 Ag–S (2.49 Å) and 3.7 Y–S (2.73 Å) bonds per nm², besides 7.3 Ag–Ag (3.00 Å) contacts, for the two new faces together."], "on_the_method": {"known_error": "None applies, since it gives no value."}}, "run_times": {"this_property": ["The learned potential PET-OMat, first guess at the structure, which DFT may not use (16 atoms): 13 s on 4 vCPUs (AMD EPYC).", "The learned potential PET-OMat, screening and relaxations of candidate slabs, 3 runs (at most 128 atoms): from 51 s (1 face) to 6.8 min (13 faces) on 16 vCPUs, summing to 9.0 min.", "r²SCAN relaxation in a fixed cell (16 atoms, 12 k-points, cell with vacuum, 8 steps): 55 s on 4 vCPUs (Intel Xeon).", "r²SCAN relaxation in a fixed cell, 5 runs (cell with vacuum): from 14 s (16 atoms, 12 k-points, 6 steps) to 69 s (32 atoms, 8 k-points, 12 steps) on 16 vCPUs (Intel Xeon), summing to 3.5 min.", "r²SCAN single point, 9 runs: from 12 s (16 atoms, 6 k-points, cell with vacuum) to 81 s (32 atoms, 10 k-points, cell with vacuum) on 4 vCPUs (Intel Xeon), summing to 4.6 min.", "r²SCAN single point, 2 runs (32 atoms, cell with vacuum): 17 s (10 k-points) and 19 s (15 k-points) on 16 vCPUs (Intel Xeon).", "r²SCAN single point with band energies, 2 runs (32 atoms, 15 k-points, bands at 26 k-points, cell with vacuum): 41 to 49 s each on 16 vCPUs (Intel Xeon).", "r²SCAN single point with band energies, 2 runs (16 atoms, bands at 1 k-point): 11 s (24 k-points) and 16 s (30 k-points) on 4 vCPUs (Intel Xeon).", "HSE06 single point with band energies (16 atoms, 24 k-points, bands at 3 k-points): 23 s on 16 vCPUs (Intel Xeon).", "HSE06 single point, 2 runs (16 atoms, 6 k-points, cell with vacuum): 16 to 21 s each on 16 vCPUs (Intel Xeon).", "Together these used 4.6 vCPU-hours.", "These runs were for 4 cuts of its faces together."]}}